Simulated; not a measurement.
{"series": "Adsorption of the compounds MH4 on hydroxylated monoclinic HfO₂(001), with 7.6 bridging OH per nm²", "what_changes": "the central atom M", "about": "These values are gathered from the members' own records, and the series may have further members that aren't given here. A pair of members is compared in the methods that have both. The methods disagree on it if two put it in opposite orders, each by more than any stated margin, and it's otherwise too close to tell if one is within that margin. Signs are counted likewise. A percentage is null where the mean size is within the margin. Agreement between methods doesn't show that they're right.", "quantities": [{"quantity": "adsorption energy, in eV", "methods_and_checks": ["Plane-wave PAW DFT, with one adsorbate in a periodic slab's cell. A learned potential proposed the poses, r²SCAN+rVV10 relaxed the best, and the other functionals took its lowest structure, which they relaxed again on metals and left as it was elsewhere, so another form may be lower in them. Each value is for the lowest structure found in which the adsorbate stays whole, counted from the clean slab and the free adsorbate, and is negative for binding. A member that reacted in every start, or in effect in its lowest structure, is missing. Reactions weren't searched for and no barrier was calculated, so a member with no remark on a lower product may be only metastable too. Members can also differ in their cell, as each one's coverage shows, and unlike surfaces in their slab's thickness and in how fully they're ended."], "members": [{"member": "CH4", "note": "0.9 per nm²; no bond to the surface; its class is unchecked against measurements", "r²SCAN+rVV10": -0.24, "rev-vdW-DF2": -0.18, "RPBE-D3": -0.24, "HSE06-D3": -0.26, "ωB97M-V": -0.24}, {"member": "SiH4", "note": "0.9 per nm²; no bond to the surface; its class is unchecked against measurements", "r²SCAN+rVV10": -0.34, "rev-vdW-DF2": -0.27, "RPBE-D3": -0.32, "HSE06-D3": -0.4, "ωB97M-V": -0.37}, {"member": "GeH4", "note": "0.9 per nm²; H partly bonded to the surface's Hf at 2.70 Å; its class is unchecked against measurements", "r²SCAN+rVV10": -0.34, "rev-vdW-DF2": -0.26, "RPBE-D3": -0.33, "HSE06-D3": -0.41, "ωB97M-V": -0.37}], "agreement": {"margin": 0.05, "all methods": {"on_each_member's_sign": {"agree": 3, "disagree": 0}, "on_each_pair's_order": {"agree": 2, "disagree": 0, "too_close_to_tell": 1}}, "rev-vdW-DF2 against r²SCAN+rVV10": {"on_each_member's_sign": {"agree": 3, "disagree": 0}, "on_each_pair's_order": {"agree": 2, "disagree": 0, "too_close_to_tell": 1}, "mean_difference": 0.07, "mean_absolute_difference_as_percent_of_the_mean_size": 22.8, "mean_absolute_difference_in_changes_between_members_as_percent_of_their_mean_size": 20.0}, "RPBE-D3 against r²SCAN+rVV10": {"on_each_member's_sign": {"agree": 3, "disagree": 0}, "on_each_pair's_order": {"agree": 2, "disagree": 0, "too_close_to_tell": 1}, "mean_difference": 0.01, "mean_absolute_difference_as_percent_of_the_mean_size": 3.3, "mean_absolute_difference_in_changes_between_members_as_percent_of_their_mean_size": 20.0}, "HSE06-D3 against r²SCAN+rVV10": {"on_each_member's_sign": {"agree": 3, "disagree": 0}, "on_each_pair's_order": {"agree": 2, "disagree": 0, "too_close_to_tell": 1}, "mean_difference": -0.05, "mean_absolute_difference_as_percent_of_the_mean_size": 16.3, "mean_absolute_difference_in_changes_between_members_as_percent_of_their_mean_size": 50.0}, "ωB97M-V against r²SCAN+rVV10": {"on_each_member's_sign": {"agree": 3, "disagree": 0}, "on_each_pair's_order": {"agree": 2, "disagree": 0, "too_close_to_tell": 1}, "mean_difference": -0.02, "mean_absolute_difference_as_percent_of_the_mean_size": 6.5, "mean_absolute_difference_in_changes_between_members_as_percent_of_their_mean_size": 30.0}}}]}